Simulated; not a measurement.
{"subject": "Diffusion of Nb along the Σ5 (210)[001] symmetric tilt boundary of Rh (fcc)", "series": ["Solutes and the host's own atoms diffusing along the Σ5 (210)[001] symmetric tilt boundary of Rh (fcc), in which the moving element changes", "Diffusion of Nb along grain boundaries of Rh (fcc), in which the boundary changes", "Diffusion of Nb along the Σ5 (210)[001] symmetric tilt boundary of metals, in which the host changes"], "method": "Plane-wave PAW r²SCAN, at a cutoff of 450 eV, with no spin–orbit coupling, zero-point energy, tunnelling or entropy. The periodic cell has 150 sites and one defect, 8.5 Å from its images. Its size is fixed, as are the atoms at its second boundary, 13.1 Å away. The perfect crystal's cell has 108 sites, and meshes that are about as dense. A learned potential proposed the defect's forms and the hops between them, some of several atoms at once, within about 4.5 Å of the boundary. An optimiser of ours then relaxed on r²SCAN's forces the forms that might be lowest, and the forms and saddles of the lowest routes, aiming at 0.03 eV/Å, on 5 k-points and with a Gaussian smearing of 0.25 eV. Those runs had no spin. It passed by those of the host's hops that the potential, corrected by the case's DFT results, put about 0.3 eV or more under their route's top. Hops in which atoms pass from site to site in a ring round the cell were left out. Each relaxed hop was traced from end to end, in steps that move no atom by more than about 1 Å, so a short one may have no points but its ends and its top. No frequencies were calculated. Each energy is a single point on 25 k-points, with a search for lower electronic states, extrapolated from a smearing of 0.15 eV. There the program solves a few k-points and interpolates to the rest, and the search's trials take a coarser mesh. The other methods are such single points on r²SCAN's deciding structures, on 25 k-points, scaled to their own volume of Rh: PBEsol (360 eV, lengths × 0.9943) and RPBE (360 eV, lengths × 1.0142). Lengths, charges and moments are r²SCAN's. A route is a chain of hops that carries Nb on without end, at least partly along the named direction, and its migration barrier is its highest point over that defect's lowest form. A guest and its vacancy or extra atom travel together, within about half the cell's width, so routes on which they part are left out. Each activation energy counts from the lowest state in its own cell, so where the boundary binds the mover it can have a higher one than the crystal and still carry more. An activation energy adds the cost of forming that defect from the lowest state of Nb in the same cell, with the host's atoms taken from or given to the perfect crystal.", "known_errors": "In random cases without a gap, a second search, twice as hard and on another potential, changed the easiest direction's value by 0.03 eV on average (2% of the mean value), and by over 0.1 eV in 4 of 32, and the other direction's by 0.02 eV on average (1% of the mean value), and by over 0.1 eV in 3 of 32. In tests, mostly of metals' grain boundaries, a new search in a cell of about twice the area changed the easiest direction's value by 0.15 eV on average (8% of the mean value), and by over 0.1 eV in 7 of 12, and the other direction's by 0.13 eV on average (6% of the mean value), and by over 0.1 eV in 3 of 11. One ordered boundary or interface at 0 K isn't a real one, which is more disordered and has many routes.", "lab_check": "This sort missed its lab check, of activation energies in metals. Differences between guests in one metal were off by 0.41 eV, or 148% of their measured size. Differences between metals' self-diffusion were off by 0.50 eV, or 54% of their measured size. Most guests' measurements are of the triple product, which includes segregation, and were compared with the route's top over the guest in the perfect crystal. The median of three of our higher-energy boundaries stood for a polycrystal. Each was taken in its easiest direction, though a real polycrystal needs the harder ones too.", "clean_boundary": {"method": "r²SCAN", "crystal": "fcc", "sigma": 5, "disorientation_deg": 36.87, "energy_J_m2": 1.457, "excess_volume_A": 0.38, "work_of_separation_J_m2": 4.15, "roomiest_hole_radius_A": 2.2, "roomiest_hole_radius_in_the_bulk_A": 1.9, "repeat_in_coincidence_cells": 1, "found_by": "A search of 1,798 trials on interatomic potentials, ranked by the learned PET-MAD, varied the grains' slide, the boundary's number of atoms and its repeat, at the crystal's composition. r²SCAN relaxed the lowest candidates, and this is the lowest of those that ended soundly, or the simplest that ties with it."}, "in_the_perfect_crystal": [{"defect": "Nb on a site", "searched": {"PET-MAD": {"starts": 5, "forms": 1}, "r²SCAN": {"forms": 1}}, "forms": [{"form": "A", "Nb": {"neighbours_A": {"Rh": [2.69, 2.69, 2.69, 2.69, 2.69, 2.69, 2.69, 2.69, 2.69, 2.69, 2.69, 2.69]}, "next_atom_beyond_those_A": 3.8, "Voronoi_volume_A3": 13.8, "from_the_nearest_Rh_site_A": 0.0, "Bader_charge_e": 1.52}, "over_the_lowest_form_eV": {"r²SCAN": 0.0}}], "lowest_form_over_the_lowest_state_of_Nb_here_eV": {"r²SCAN": 0.0, "PBEsol": 0.0, "RPBE": 0.0}}, {"defect": "Nb in place of Rh, with one Rh vacancy", "searched": {"PET-MAD": {"starts": 20, "forms": 7, "paths": 22}, "r²SCAN": {"forms": 5, "paths": 2, "further_tops_looked_at": 4}}, "forms": [{"form": "A", "Nb": {"neighbours_A": {"Rh": [2.67, 2.67, 2.67, 2.67, 2.69, 2.69, 2.7, 2.71, 2.71, 2.71, 2.71, 2.75]}, "next_atom_beyond_those_A": 3.76, "Voronoi_volume_A3": 13.8, "from_the_nearest_Rh_site_A": 0.05, "Bader_charge_e": 1.52}, "emptiest_Rh_site_before_it_was_emptied": {"neighbours_A": {"Rh": [2.69, 2.69, 2.69, 2.69, 2.69, 2.69, 2.69, 2.69, 2.69, 2.69, 2.69, 2.69]}, "next_atom_beyond_those_A": 3.8, "Voronoi_volume_A3": 13.7}, "nearest_atom_to_that_site_now_A": 2.62, "Nb_to_that_A": 5.32, "over_the_lowest_form_eV": {"r²SCAN": 0.0}}, {"form": "B", "Nb": {"neighbours_A": {"Rh": [2.69, 2.69, 2.69, 2.69, 2.69, 2.69, 2.69, 2.69, 2.69, 2.69, 2.69, 2.69]}, "next_atom_beyond_those_A": 3.79, "Voronoi_volume_A3": 13.8, "from_the_nearest_Rh_site_A": 0.0, "Bader_charge_e": 1.52}, "emptiest_Rh_site_before_it_was_emptied": {"neighbours_A": {"Rh": [2.69, 2.69, 2.69, 2.69, 2.69, 2.69, 2.69, 2.69, 2.69, 2.69, 2.69, 2.69]}, "next_atom_beyond_those_A": 3.8, "Voronoi_volume_A3": 13.7}, "nearest_atom_to_that_site_now_A": 2.62, "Nb_to_that_A": 7.11, "over_the_lowest_form_eV": {"r²SCAN": 0.07}}, {"form": "C", "Nb": {"neighbours_A": {"Rh": [2.63, 2.63, 2.63, 2.63, 2.69, 2.69, 2.74, 2.74, 2.74, 2.74, 2.76]}, "next_atom_beyond_those_A": 3.69, "Voronoi_volume_A3": 14.9, "from_the_nearest_Rh_site_A": 0.1, "Bader_charge_e": 1.51}, "emptiest_Rh_site_before_it_was_emptied": {"neighbours_A": {"Rh": [2.69, 2.69, 2.69, 2.69, 2.69, 2.69, 2.69, 2.69, 2.69, 2.69, 2.69, 2.69]}, "next_atom_beyond_those_A": 3.8, "Voronoi_volume_A3": 13.7}, "nearest_atom_to_that_site_now_A": 2.59, "Nb_to_that_A": 2.59, "over_the_lowest_form_eV": {"r²SCAN": 0.13}}, {"form": "D", "Nb": {"neighbours_A": {"Rh": [2.68, 2.68, 2.68, 2.68, 2.69, 2.69, 2.69, 2.69, 2.69, 2.69, 2.71, 2.71]}, "next_atom_beyond_those_A": 3.79, "Voronoi_volume_A3": 13.8, "from_the_nearest_Rh_site_A": 0.0, "Bader_charge_e": 1.51}, "emptiest_Rh_site_before_it_was_emptied": {"neighbours_A": {"Rh": [2.69, 2.69, 2.69, 2.69, 2.69, 2.69, 2.69, 2.69, 2.69, 2.69, 2.69, 2.69]}, "next_atom_beyond_those_A": 3.8, "Voronoi_volume_A3": 13.7}, "nearest_atom_to_that_site_now_A": 2.64, "Nb_to_that_A": 4.65, "over_the_lowest_form_eV": {"r²SCAN": 0.18}}], "lowest_form_over_the_lowest_state_of_Nb_here_eV": {"r²SCAN": 1.7, "PBEsol": 1.94, "RPBE": 1.59}, "main_hops": [{"hop": 1, "between_forms": ["C", "C"], "atoms_that_move_A": [["Nb", 2.48]], "Nb_at_the_top": {"neighbours_A": {"Rh": [2.44, 2.45, 2.45, 2.45]}, "next_atom_beyond_those_A": 2.93, "Voronoi_volume_A3": 17.2, "Bader_charge_e": 1.52}, "top_over_its_two_ends_eV": {"r²SCAN": [1.54, 1.54]}, "top_over_the_lowest_form_eV": {"r²SCAN": 1.66}}, {"hop": 2, "between_forms": ["C", "D"], "atoms_that_move_A": [["Rh", 2.61]], "Rh_at_the_top": {"neighbours_A": {"Rh": [2.46, 2.46, 2.47, 2.47, 2.88, 2.89, 2.91, 2.93]}, "next_atom_beyond_those_A": 3.46, "Voronoi_volume_A3": 17.2, "Bader_charge_e": 0.05}, "top_over_its_two_ends_eV": {"r²SCAN": [1.85, 1.8]}, "top_over_the_lowest_form_eV": {"r²SCAN": 1.98}}], "lowest_route_in_any_direction": {"hops_in_a_repeat": 7, "repeat_A": 2.69, "highest_hop": 2, "migration_barrier_eV": {"r²SCAN": 1.98, "PBEsol": 2.09, "RPBE": 1.83}}}, {"defect": "Nb as an interstitial, or on a site beside an interstitial Rh atom", "not_calculated": "The learned potential put this defect's forms, and any routes that it found, over 1 eV above another's."}], "at_the_boundary": [{"defect": "Nb on a site", "searched": {"PET-MAD": {"starts": 27, "forms": 11}, "r²SCAN": {"forms": 5}}, "forms": [{"form": "A", "Nb": {"height_A": 1.61, "neighbours_A": {"Rh": [2.61, 2.64, 2.64, 2.68, 2.68, 2.75, 2.75, 2.77, 2.85, 2.85, 2.87]}, "next_atom_beyond_those_A": 3.43, "Voronoi_volume_A3": 15.3, "from_the_nearest_Rh_site_A": 0.18, "Bader_charge_e": 1.51}, "over_the_lowest_form_eV": {"r²SCAN": 0.0}}, {"form": "B", "Nb": {"height_A": 1.71, "neighbours_A": {"Rh": [2.63, 2.64, 2.64, 2.68, 2.68, 2.74, 2.75, 2.76, 2.84, 2.84, 2.85]}, "next_atom_beyond_those_A": 3.45, "Voronoi_volume_A3": 15.3, "from_the_nearest_Rh_site_A": 0.16, "Bader_charge_e": 1.51}, "over_the_lowest_form_eV": {"r²SCAN": 0.01}}], "lowest_form_over_the_lowest_state_of_Nb_here_eV": {"r²SCAN": 0.0, "PBEsol": 0.0, "RPBE": 0.0}}, {"defect": "Nb in place of Rh, with one Rh vacancy", "searched": {"PET-MAD": {"starts": 252, "forms": 231, "paths": 598}, "r²SCAN": {"forms": 19, "paths": 13, "further_tops_looked_at": 18}}, "forms": [{"form": "A", "Nb": {"height_A": 0.02, "neighbours_A": {"Rh": [2.59, 2.59, 2.65]}, "next_atom_beyond_those_A": 3.0, "Voronoi_volume_A3": 18.4, "from_the_nearest_Rh_site_A": 1.17, "Bader_charge_e": 1.51}, "emptiest_Rh_site_before_it_was_emptied": {"height_A": 1.22, "neighbours_A": {"Rh": [2.37, 2.59, 2.59, 2.6, 2.61, 2.64, 2.64, 2.79, 2.83, 2.83]}, "next_atom_beyond_those_A": 3.64, "Voronoi_volume_A3": 14.4}, "nearest_atom_to_that_site_now_A": 1.2, "Nb_to_that_A": 1.2, "over_the_lowest_form_eV": {"r²SCAN": 0.0}}, {"form": "B", "Nb": {"height_A": 1.34, "neighbours_A": {"Rh": [2.54, 2.67, 2.67, 2.7, 2.7, 2.79, 2.81, 3.03, 3.1, 3.12, 3.15, 3.17]}, "next_atom_beyond_those_A": 3.42, "Voronoi_volume_A3": 16.8, "from_the_nearest_Rh_site_A": 0.51, "Bader_charge_e": 1.51}, "emptiest_Rh_site_before_it_was_emptied": {"height_A": 1.15, "neighbours_A": {"Rh": [2.37, 2.58, 2.58, 2.6, 2.6, 2.65, 2.65, 2.78, 2.78, 2.85]}, "next_atom_beyond_those_A": 3.63, "Voronoi_volume_A3": 14.3}, "nearest_atom_to_that_site_now_A": 2.05, "Nb_to_that_A": 2.33, "over_the_lowest_form_eV": {"r²SCAN": 0.1}}, {"form": "C", "Nb": {"height_A": 1.48, "neighbours_A": {"Rh": [2.54, 2.66, 2.67, 2.69, 2.7, 2.77, 2.79, 2.99, 3.07, 3.1, 3.14]}, "next_atom_beyond_those_A": 3.27, "Voronoi_volume_A3": 16.7, "from_the_nearest_Rh_site_A": 0.45, "Bader_charge_e": 1.51}, "emptiest_Rh_site_before_it_was_emptied": {"height_A": 1.22, "neighbours_A": {"Rh": [2.37, 2.59, 2.59, 2.6, 2.61, 2.64, 2.64, 2.79, 2.83, 2.83]}, "next_atom_beyond_those_A": 3.64, "Voronoi_volume_A3": 14.4}, "nearest_atom_to_that_site_now_A": 2.05, "Nb_to_that_A": 2.34, "over_the_lowest_form_eV": {"r²SCAN": 0.14}}, {"form": "D", "Nb": {"height_A": 1.64, "neighbours_A": {"Rh": [2.62, 2.62, 2.63, 2.63, 2.7, 2.7, 2.85, 2.87, 2.91, 2.91]}, "next_atom_beyond_those_A": 3.31, "Voronoi_volume_A3": 16.2, "from_the_nearest_Rh_site_A": 0.25, "Bader_charge_e": 1.51}, "emptiest_Rh_site_before_it_was_emptied": {"height_A": 1.22, "neighbours_A": {"Rh": [2.37, 2.59, 2.59, 2.6, 2.61, 2.64, 2.64, 2.79, 2.83, 2.83]}, "next_atom_beyond_those_A": 3.64, "Voronoi_volume_A3": 14.4}, "nearest_atom_to_that_site_now_A": 2.06, "Nb_to_that_A": 2.48, "over_the_lowest_form_eV": {"r²SCAN": 0.19}}, {"form": "E", "Nb": {"height_A": 1.18, "neighbours_A": {"Rh": [2.35, 2.59, 2.59, 2.59, 2.61, 2.64, 2.7, 2.74, 2.89, 2.89]}, "next_atom_beyond_those_A": 3.66, "Voronoi_volume_A3": 14.5, "from_the_nearest_Rh_site_A": 0.09, "Bader_charge_e": 1.47}, "emptiest_Rh_site_before_it_was_emptied": {"height_A": 1.22, "neighbours_A": {"Rh": [2.37, 2.59, 2.59, 2.6, 2.61, 2.64, 2.64, 2.79, 2.83, 2.83]}, "next_atom_beyond_those_A": 3.64, "Voronoi_volume_A3": 14.4}, "nearest_atom_to_that_site_now_A": 2.09, "Nb_to_that_A": 4.59, "over_the_lowest_form_eV": {"r²SCAN": 0.45}}, {"form": "F", "Nb": {"height_A": 1.57, "neighbours_A": {"Rh": [2.61, 2.63, 2.66, 2.69, 2.76, 2.76, 2.79, 2.8, 2.91, 2.97, 2.98, 3.26]}, "next_atom_beyond_those_A": 3.48, "Voronoi_volume_A3": 15.8, "from_the_nearest_Rh_site_A": 0.35, "Bader_charge_e": 1.51}, "emptiest_Rh_site_before_it_was_emptied": {"height_A": 1.22, "neighbours_A": {"Rh": [2.37, 2.59, 2.59, 2.6, 2.61, 2.64, 2.64, 2.79, 2.83, 2.83]}, "next_atom_beyond_those_A": 3.64, "Voronoi_volume_A3": 14.4}, "nearest_atom_to_that_site_now_A": 1.89, "Nb_to_that_A": 4.6, "host_atoms_well_off_their_sites": 1, "over_the_lowest_form_eV": {"r²SCAN": 0.67}}, {"form": "G", "Nb": {"height_A": 1.59, "neighbours_A": {"Rh": [2.62, 2.63, 2.66, 2.69, 2.76, 2.77, 2.8, 2.81, 2.85, 2.97, 2.97]}, "next_atom_beyond_those_A": 3.3, "Voronoi_volume_A3": 15.8, "from_the_nearest_Rh_site_A": 0.31, "Bader_charge_e": 1.52}, "emptiest_Rh_site_before_it_was_emptied": {"height_A": 1.87, "neighbours_A": {"Rh": [2.61, 2.64, 2.64, 2.7, 2.71, 2.71, 2.73, 2.74, 2.74, 2.76, 2.76]}, "next_atom_beyond_those_A": 3.66, "Voronoi_volume_A3": 15.0}, "nearest_atom_to_that_site_now_A": 2.16, "Nb_to_that_A": 4.54, "over_the_lowest_form_eV": {"r²SCAN": 0.88}}, {"form": "H", "Nb": {"height_A": 1.23, "neighbours_A": {"Rh": [2.36, 2.51, 2.52, 2.62, 2.72, 2.72, 2.77, 2.78, 2.9]}, "next_atom_beyond_those_A": 3.55, "Voronoi_volume_A3": 15.9, "from_the_nearest_Rh_site_A": 0.15, "Bader_charge_e": 1.46}, "emptiest_Rh_site_before_it_was_emptied": {"height_A": 1.87, "neighbours_A": {"Rh": [2.61, 2.64, 2.64, 2.7, 2.71, 2.71, 2.73, 2.74, 2.74, 2.76, 2.76]}, "next_atom_beyond_those_A": 3.66, "Voronoi_volume_A3": 15.0}, "nearest_atom_to_that_site_now_A": 2.47, "Nb_to_that_A": 2.47, "over_the_lowest_form_eV": {"r²SCAN": 0.92}}], "lowest_form_over_the_lowest_state_of_Nb_here_eV": {"r²SCAN": 0.92, "PBEsol": 0.9, "RPBE": 0.89}, "main_hops": [{"hop": 1, "between_forms": ["A", "one that isn't listed"], "atoms_that_move_A": [["Rh", 2.15], ["Rh", 2.03], ["Nb", 1.06]], "Nb_at_the_top": {"height_A": 0.76, "neighbours_A": {"Rh": [2.57, 2.68, 2.7, 2.71, 2.74, 2.75, 2.78, 2.82, 2.83, 2.91]}, "next_atom_beyond_those_A": 3.51, "Voronoi_volume_A3": 16.5, "Bader_charge_e": 1.5}, "top_over_the_lowest_form_eV": {"r²SCAN": 1.19}}, {"hop": 2, "between_forms": ["F", "C"], "atoms_that_move_A": [["Rh", 2.15], ["Rh", 1.92]], "Rh_at_the_top": {"height_A": 1.45, "neighbours_A": {"Rh": [2.47, 2.48, 2.51, 2.58, 2.62, 2.62]}, "next_atom_beyond_those_A": 2.94, "Voronoi_volume_A3": 15.6, "Bader_charge_e": -0.01}, "top_over_its_two_ends_eV": {"r²SCAN": [0.56, 1.09]}, "top_over_the_lowest_form_eV": {"r²SCAN": 1.23}}, {"hop": 3, "between_forms": ["C", "E"], "atoms_that_move_A": [["Rh", 2.51], ["Nb", 2.3]], "Nb_at_the_top": {"height_A": 1.2, "neighbours_A": {"Rh": [2.46, 2.5, 2.52, 2.56, 2.61, 2.8, 2.87, 2.91]}, "next_atom_beyond_those_A": 3.23, "Voronoi_volume_A3": 15.8, "Bader_charge_e": 1.49}, "top_over_its_two_ends_eV": {"r²SCAN": [1.09, 0.78]}, "top_over_the_lowest_form_eV": {"r²SCAN": 1.23}}, {"hop": 4, "between_forms": ["F", "G"], "atoms_that_move_A": [["Rh", 1.93]], "Rh_at_the_top": {"height_A": 1.25, "neighbours_A": {"Rh": [2.44, 2.52, 2.53, 2.61, 2.72, 2.74]}, "next_atom_beyond_those_A": 3.07, "Voronoi_volume_A3": 17.5, "Bader_charge_e": 0.02}, "top_over_its_two_ends_eV": {"r²SCAN": [0.58, 0.38]}, "top_over_the_lowest_form_eV": {"r²SCAN": 1.25}}, {"hop": 5, "between_forms": ["one that isn't listed", "A"], "atoms_that_move_A": [["Rh", 2.8], ["Rh", 2.64], ["Nb", 1.06], ["Rh", 0.87]], "Nb_at_the_top": {"height_A": 0.98, "neighbours_A": {"Rh": [2.43, 2.6, 2.64, 2.65, 2.69, 2.73, 2.74, 2.77, 2.83, 2.86]}, "next_atom_beyond_those_A": 3.6, "Voronoi_volume_A3": 15.3, "Bader_charge_e": 1.5}, "top_over_the_lowest_form_eV": {"r²SCAN": 1.28}}, {"hop": 6, "between_forms": ["H", "E"], "atoms_that_move_A": [["Rh", 2.62]], "Rh_at_the_top": {"height_A": 1.2, "neighbours_A": {"Rh": [2.43, 2.5, 2.56, 2.59, 2.81, 2.83]}, "next_atom_beyond_those_A": 3.13, "Voronoi_volume_A3": 17.9, "Bader_charge_e": 0.02}, "top_over_its_two_ends_eV": {"r²SCAN": [0.38, 0.85]}, "top_over_the_lowest_form_eV": {"r²SCAN": 1.3}}, {"hop": 7, "between_forms": ["H", "D"], "atoms_that_move_A": [["Nb", 2.33]], "Nb_at_the_top": {"height_A": 1.25, "neighbours_A": {"Rh": [2.42, 2.48, 2.49, 2.5, 2.5]}, "next_atom_beyond_those_A": 3.02, "Voronoi_volume_A3": 17.5, "Bader_charge_e": 1.46}, "top_over_its_two_ends_eV": {"r²SCAN": [0.39, 1.12]}, "top_over_the_lowest_form_eV": {"r²SCAN": 1.31}}, {"hop": 8, "between_forms": ["one that isn't listed", "C"], "atoms_that_move_A": [["Rh", 2.57], ["Rh", 2.55]], "Rh_at_the_top": {"height_A": 1.17, "neighbours_A": {"Rh": [2.46, 2.47, 2.49, 2.58, 2.66, 2.73, 2.94], "Nb": [2.88]}, "next_atom_beyond_those_A": 3.22, "Voronoi_volume_A3": 15.6, "Bader_charge_e": -0.09}, "top_over_the_lowest_form_eV": {"r²SCAN": 1.31}}], "lowest_route_along_[001]": {"highest_hop": 4, "migration_barrier_eV": {"r²SCAN": 1.25, "PBEsol": 1.43, "RPBE": 1.09}}, "lowest_route_along_[1-20]": {"hops_in_a_repeat": 11, "repeat_A": {"[001]": 1.9, "[1-20]": 4.25}, "highest_hop": 8, "migration_barrier_eV": {"r²SCAN": 1.31, "PBEsol": 1.55, "RPBE": 1.2}}}, {"defect": "Nb as an interstitial, or on a site beside an interstitial Rh atom", "searched": {"PET-MAD": {"starts": 156, "forms": 62, "paths": 1137}, "r²SCAN": {"forms": 14, "paths": 7, "further_tops_looked_at": 18}}, "forms": [{"form": "A", "Nb": {"height_A": 2.65, "neighbours_A": {"Rh": [2.66, 2.66, 2.69, 2.74, 2.74, 2.75, 2.75, 2.77, 2.77, 2.77, 2.82, 2.92, 2.95]}, "next_atom_beyond_those_A": 3.66, "Voronoi_volume_A3": 14.5, "from_the_nearest_Rh_site_A": 0.13, "Bader_charge_e": 1.52}, "Rh_atom_farthest_off_a_site": {"height_A": 0.13, "neighbours_A": {"Rh": [2.37, 2.41, 2.5, 2.5, 2.53, 2.53, 2.59, 2.71, 2.71], "Nb": [2.92]}, "next_atom_beyond_those_A": 3.32, "Voronoi_volume_A3": 12.7, "from_the_nearest_Rh_site_A": 2.03}, "Nb_to_that_A": 2.92, "host_atoms_well_off_their_sites": 1, "over_the_lowest_form_eV": {"r²SCAN": 0.0}}, {"form": "B", "Nb": {"height_A": 2.58, "neighbours_A": {"Rh": [2.66, 2.66, 2.69, 2.71, 2.71, 2.75, 2.75, 2.76, 2.76, 2.77, 2.81, 2.9, 2.99]}, "next_atom_beyond_those_A": 3.66, "Voronoi_volume_A3": 14.4, "from_the_nearest_Rh_site_A": 0.12, "Bader_charge_e": 1.52}, "Rh_atom_farthest_off_a_site": {"height_A": 0.02, "neighbours_A": {"Rh": [2.36, 2.4, 2.51, 2.51, 2.51, 2.51, 2.58, 2.7, 2.7]}, "next_atom_beyond_those_A": 2.99, "Voronoi_volume_A3": 12.6, "from_the_nearest_Rh_site_A": 2.02}, "Nb_to_that_A": 2.99, "host_atoms_well_off_their_sites": 1, "over_the_lowest_form_eV": {"r²SCAN": 0.05}}, {"form": "C", "Nb": {"height_A": 1.68, "neighbours_A": {"Rh": [2.59, 2.63, 2.65, 2.66, 2.73, 2.73, 2.75, 2.79, 2.81, 2.82, 2.84]}, "next_atom_beyond_those_A": 3.53, "Voronoi_volume_A3": 15.3, "from_the_nearest_Rh_site_A": 0.14, "Bader_charge_e": 1.52}, "Rh_atom_farthest_off_a_site": {"height_A": 0.08, "neighbours_A": {"Rh": [2.36, 2.37, 2.49, 2.49, 2.52, 2.52, 2.58, 2.68, 2.73]}, "next_atom_beyond_those_A": 3.08, "Voronoi_volume_A3": 12.6, "from_the_nearest_Rh_site_A": 2.04}, "Nb_to_that_A": 4.28, "host_atoms_well_off_their_sites": 1, "over_the_lowest_form_eV": {"r²SCAN": 0.07}}, {"form": "D", "Nb": {"height_A": 1.11, "neighbours_A": {"Rh": [2.43, 2.51, 2.52, 2.53, 2.65, 2.67, 2.69, 2.74, 2.83, 3.01, 3.1]}, "next_atom_beyond_those_A": 3.54, "Voronoi_volume_A3": 14.3, "from_the_nearest_Rh_site_A": 0.26, "Bader_charge_e": 1.49}, "Rh_atom_farthest_off_a_site": {"height_A": 0.0, "neighbours_A": {"Rh": [2.37, 2.38, 2.49, 2.52, 2.55, 2.58, 2.72, 2.73], "Nb": [2.52]}, "next_atom_beyond_those_A": 3.02, "Voronoi_volume_A3": 12.7, "from_the_nearest_Rh_site_A": 2.04}, "Nb_to_that_A": 2.52, "host_atoms_well_off_their_sites": 1, "over_the_lowest_form_eV": {"r²SCAN": 0.33}}, {"form": "E", "Nb": {"height_A": 0.03, "neighbours_A": {"Rh": [2.75, 2.76, 2.76, 2.76, 2.8, 2.81, 2.82, 2.88, 2.9, 2.92, 2.93, 2.96, 2.98]}, "next_atom_beyond_those_A": 3.7, "Voronoi_volume_A3": 16.4, "from_the_nearest_Rh_site_A": 0.06, "Bader_charge_e": 1.49}, "Rh_atom_farthest_off_a_site": {"height_A": 0.1, "neighbours_A": {"Rh": [2.38, 2.4, 2.47, 2.49, 2.5, 2.53, 2.55, 2.72], "Nb": [2.76]}, "next_atom_beyond_those_A": 3.0, "Voronoi_volume_A3": 12.6, "from_the_nearest_Rh_site_A": 2.08}, "Nb_to_that_A": 2.76, "host_atoms_well_off_their_sites": 1, "over_the_lowest_form_eV": {"r²SCAN": 0.33}}, {"form": "F", "Nb": {"height_A": 0.26, "neighbours_A": {"Rh": [2.33, 2.46, 2.49, 2.49, 2.5, 2.58, 2.58, 2.8, 2.82, 2.82]}, "next_atom_beyond_those_A": 3.37, "Voronoi_volume_A3": 12.8, "from_the_nearest_Rh_site_A": 2.0, "Bader_charge_e": 1.4}, "over_the_lowest_form_eV": {"r²SCAN": 0.79}}, {"form": "G", "Nb": {"height_A": 1.0, "neighbours_A": {"Rh": [2.47, 2.48, 2.49, 2.55, 2.62, 2.71, 2.75, 2.82, 2.97]}, "next_atom_beyond_those_A": 3.14, "Voronoi_volume_A3": 14.8, "from_the_nearest_Rh_site_A": 0.51, "Bader_charge_e": 1.5}, "Rh_atom_farthest_off_a_site": {"height_A": 0.01, "neighbours_A": {"Rh": [2.36, 2.42, 2.54, 2.54, 2.62, 2.62, 2.71, 2.85], "Nb": [2.47]}, "next_atom_beyond_those_A": 3.05, "Voronoi_volume_A3": 13.2, "from_the_nearest_Rh_site_A": 2.08}, "Nb_to_that_A": 2.47, "host_atoms_well_off_their_sites": 2, "over_the_lowest_form_eV": {"r²SCAN": 0.84}}, {"form": "H", "Nb": {"height_A": 0.91, "neighbours_A": {"Rh": [2.48, 2.48, 2.5, 2.56, 2.63, 2.71, 2.77, 2.82, 2.95]}, "next_atom_beyond_those_A": 3.11, "Voronoi_volume_A3": 14.9, "from_the_nearest_Rh_site_A": 0.5, "Bader_charge_e": 1.5}, "Rh_atom_farthest_off_a_site": {"height_A": 0.13, "neighbours_A": {"Rh": [2.35, 2.43, 2.55, 2.56, 2.61, 2.62, 2.71, 2.85], "Nb": [2.48]}, "next_atom_beyond_those_A": 3.1, "Voronoi_volume_A3": 13.2, "from_the_nearest_Rh_site_A": 2.08}, "Nb_to_that_A": 2.48, "host_atoms_well_off_their_sites": 3, "over_the_lowest_form_eV": {"r²SCAN": 0.91}}], "lowest_form_over_the_lowest_state_of_Nb_here_eV": {"r²SCAN": 1.07, "PBEsol": 1.15, "RPBE": 0.95}, "main_hops": [{"hop": 1, "between_forms": ["G", "H"], "atoms_that_move_A": [["Nb", 1.91], ["Rh", 1.79], ["Rh", 1.73], ["Rh", 1.05]], "Nb_at_the_top": {"height_A": 0.05, "neighbours_A": {"Rh": [2.36, 2.44, 2.56, 2.56, 2.67]}, "next_atom_beyond_those_A": 2.97, "Voronoi_volume_A3": 16.0, "Bader_charge_e": 1.49}, "top_over_its_two_ends_eV": {"r²SCAN": [0.3, 0.22]}, "top_over_the_lowest_form_eV": {"r²SCAN": 1.14}}, {"hop": 2, "between_forms": ["D", "D"], "atoms_that_move_A": [["Rh", 2.38], ["Rh", 2.38]], "Rh_at_the_top": {"height_A": 0.59, "neighbours_A": {"Rh": [2.39, 2.5, 2.55, 2.63, 2.65, 2.76, 2.76], "Nb": [2.41]}, "next_atom_beyond_those_A": 3.07, "Voronoi_volume_A3": 14.3, "Bader_charge_e": -0.18}, "top_over_its_two_ends_eV": {"r²SCAN": [0.88, 0.88]}, "top_over_the_lowest_form_eV": {"r²SCAN": 1.21}}, {"hop": 3, "between_forms": ["E", "F"], "atoms_that_move_A": [["Nb", 2.71], ["Rh", 2.7]], "Nb_at_the_top": {"height_A": 0.04, "neighbours_A": {"Rh": [2.32, 2.41, 2.41, 2.49, 2.51]}, "next_atom_beyond_those_A": 2.82, "Voronoi_volume_A3": 15.0, "Bader_charge_e": 1.47}, "top_over_its_two_ends_eV": {"r²SCAN": [1.09, 0.63]}, "top_over_the_lowest_form_eV": {"r²SCAN": 1.42}}, {"hop": 4, "between_forms": ["F", "E"], "atoms_that_move_A": [["Rh", 2.59], ["Nb", 2.29]], "Nb_at_the_top": {"height_A": 0.05, "neighbours_A": {"Rh": [2.37, 2.43, 2.43, 2.57, 2.57, 2.77, 2.8, 2.83, 2.84]}, "next_atom_beyond_those_A": 3.23, "Voronoi_volume_A3": 14.5, "Bader_charge_e": 1.46}, "top_over_its_two_ends_eV": {"r²SCAN": [0.73, 1.18]}, "top_over_the_lowest_form_eV": {"r²SCAN": 1.51}}], "lowest_route_along_[001]": {"hops_in_a_repeat": 9, "repeat_A": {"[001]": 3.8, "[1-20]": 0.0}, "highest_hop": 2, "migration_barrier_eV": {"r²SCAN": 1.21, "PBEsol": 1.34, "RPBE": 1.12}}, "lowest_route_along_[1-20]": {"hops_in_a_repeat": 2, "repeat_A": {"[001]": 1.9, "[1-20]": 4.25}, "highest_hop": 4, "migration_barrier_eV": {"r²SCAN": 1.51, "PBEsol": 1.61, "RPBE": 1.37}}}], "result": {"in the perfect crystal": {"carried_in_r²SCAN_by": "Nb in place of Rh, with one Rh vacancy", "activation_energy_eV": {"r²SCAN": 3.68, "PBEsol": 4.03, "RPBE": 3.43}}, "along [001]": {"carried_in_r²SCAN_by": "Nb in place of Rh, with one Rh vacancy", "activation_energy_eV": {"r²SCAN": 2.17, "PBEsol": 2.33, "RPBE": 1.98}}, "along [1-20]": {"carried_in_r²SCAN_by": "Nb in place of Rh, with one Rh vacancy", "activation_energy_eV": {"r²SCAN": 2.24, "PBEsol": 2.44, "RPBE": 2.09}}, "segregation_energy_eV_negative_if_bound": {"r²SCAN": -0.1, "PBEsol": -0.17, "RPBE": -0.08}, "easiest_top_over_the_lowest_state_in_the_perfect_crystal_eV": {"r²SCAN": 2.07, "PBEsol": 2.16, "RPBE": 1.89}, "easiest_direction_less_the_perfect_crystal_eV": {"r²SCAN": -1.5, "PBEsol": -1.7, "RPBE": -1.45}, "agreement": "The methods agree on the sign. In r²SCAN, PBEsol and RPBE the activation energy is lower along the boundary. They span 0.25 eV, or 15% of the largest.", "with_the_segregation_energy_counted": {"about": "That difference plus the segregation energy is the change in the activation energy of the flux of Nb, while it's dilute and in equilibrium with the perfect crystal. A strongly bound one soon fills its sites, and then gains less.", "easiest_direction_less_the_perfect_crystal_eV": {"r²SCAN": -1.61, "PBEsol": -1.87, "RPBE": -1.53}, "agreement": "The methods agree on the sign. In r²SCAN, PBEsol and RPBE that flux has a lower activation energy along the boundary. They span 0.34 eV, or 18% of the largest."}, "log10_rates": {"about": "The common logarithm of (kT/h) exp(−E/kT), per second, with that activation energy as E. The prefactor is assumed, and entropies and correlation are left out, so it may be off by a few powers of ten.", "at_100_C": {"easiest direction": {"r²SCAN": -16.4, "PBEsol": -18.6, "RPBE": -13.9, "spread": 4.7}, "perfect crystal": {"r²SCAN": -36.8, "PBEsol": -41.5, "RPBE": -33.4, "spread": 8.1}}, "at_400_C": {"easiest direction": {"r²SCAN": -3.1, "PBEsol": -4.3, "RPBE": -1.7, "spread": 2.6}, "perfect crystal": {"r²SCAN": -14.4, "PBEsol": -17.0, "RPBE": -12.5, "spread": 4.5}}}}, "structures": {"of": "Nb in place of Rh, with one Rh vacancy, at the boundary, relaxed in r²SCAN", "cell_A": [[9.5016, -4.2492, 0.0], [0.0, 8.4984, 0.0], [0.0, 0.0, 26.248]], "boundary_at_z_A": 13.12, "symbols": "Rh Rh Rh Rh Rh Rh Rh Rh Rh Rh Rh Rh Rh Rh Rh Rh Rh Rh Rh Rh Rh Rh Rh Rh Rh Rh Rh Rh Rh Rh Rh Rh Rh Rh Rh Rh Rh Rh Rh Rh Rh Rh Rh Rh Rh Rh Rh Rh Rh Rh Rh Rh Rh Rh Rh Rh Rh Rh Rh Rh Rh Rh Rh Rh Rh Rh Rh Rh Rh Rh Rh Rh Rh Rh Rh Rh Rh Rh Rh Rh Rh Rh Rh Rh Rh Rh Rh Rh Rh Rh Rh Rh Rh Rh Rh Rh Rh Rh Rh Rh Rh Rh Rh Rh Rh Rh Rh Rh Rh Rh Rh Rh Rh Rh Rh Rh Rh Rh Rh Rh Rh Rh Rh Rh Rh Rh Rh Rh Rh Rh Rh Rh Rh Rh Rh Rh Rh Rh Rh Rh Rh Rh Rh Rh Rh Rh Rh Rh Nb", "lowest_form_A": [[0.95, 2.61, 1.15], [2.85, 0.88, 1.79], [2.85, 0.83, 24.38], [0.95, 2.54, 25.02], [0.95, 0.02, 26.21], [4.75, 2.61, 1.15], [6.65, 0.88, 1.79], [6.65, 0.83, 24.38], [4.75, 2.54, 25.02], [4.75, 0.02, 26.21], [2.85, 6.86, 1.15], [4.75, 5.13, 1.79], [4.75, 5.08, 24.38], [2.85, 6.79, 25.02], [2.85, 4.27, 26.21], [8.55, 2.61, 1.15], [10.45, 0.88, 1.79], [10.45, 0.83, 24.38], [8.55, 2.54, 25.02], [8.55, 0.02, 26.21], [6.65, 6.86, 1.15], [8.55, 5.13, 1.79], [8.55, 5.08, 24.38], [6.65, 6.79, 25.02], [6.65, 4.27, 26.21], [-0.95, 3.43, 2.71], [0.95, 1.71, 3.59], [2.85, 0.03, 4.39], [-0.95, 2.57, 5.27], [0.95, 0.88, 6.16], [0.95, 3.43, 6.97], [2.84, 1.74, 7.84], [0.95, 0.06, 8.72], [0.95, 2.59, 9.57], [2.79, 0.9, 10.46], [-0.9, 3.38, 11.36], [0.95, 4.29, 13.08], [-0.89, 3.34, 14.79], [2.79, 0.86, 15.71], [0.95, 2.55, 16.59], [-0.95, 4.23, 17.45], [2.84, 1.69, 18.32], [0.95, 3.38, 19.2], [0.95, 0.83, 20.01], [-0.95, 2.52, 20.89], [0.95, 4.22, 21.75], [0.95, 1.65, 22.57], [-0.95, 3.38, 23.46], [2.85, 3.43, 2.71], [4.75, 1.71, 3.59], [6.65, 0.03, 4.39], [2.85, 2.57, 5.27], [4.75, 0.88, 6.15], [4.76, 3.44, 6.95], [6.66, 1.74, 7.82], [4.74, 0.04, 8.68], [4.74, 2.6, 9.49], [6.65, 0.87, 10.36], [2.8, 3.38, 11.36], [4.76, 1.71, 11.9], [4.78, 4.24, 13.09], [4.75, 1.66, 14.27], [2.79, 3.34, 14.79], [6.65, 0.83, 15.81], [4.74, 2.56, 16.68], [2.85, 4.23, 17.45], [6.66, 1.7, 18.35], [4.76, 3.39, 19.22], [4.75, 0.83, 20.02], [2.85, 2.52, 20.89], [4.75, 4.22, 21.77], [4.75, 1.66, 22.57], [2.85, 3.38, 23.46], [0.95, 7.68, 2.7], [2.85, 5.96, 3.59], [4.75, 4.28, 4.39], [0.95, 6.82, 5.27], [2.85, 5.12, 6.16], [2.85, 7.69, 6.94], [4.74, 5.99, 7.82], [2.85, 4.27, 8.71], [2.84, 6.86, 9.49], [4.75, 5.12, 10.36], [0.95, 7.73, 11.32], [2.87, 5.95, 11.9], [2.93, 8.48, 13.09], [2.87, 5.91, 14.26], [0.95, 7.69, 14.84], [4.75, 5.08, 15.81], [2.84, 6.82, 16.67], [0.95, 8.51, 17.44], [4.74, 5.94, 18.35], [2.85, 7.64, 19.23], [2.85, 5.07, 20.01], [0.95, 6.77, 20.9], [2.85, 8.47, 21.77], [2.85, 5.9, 22.57], [0.95, 7.63, 23.46], [6.65, 3.43, 2.7], [8.55, 1.71, 3.59], [10.45, 0.02, 4.42], [6.65, 2.57, 5.26], [8.55, 0.87, 6.16], [8.56, 3.44, 6.94], [10.45, 1.74, 7.83], [8.56, 0.02, 8.71], [8.56, 2.61, 9.49], [10.45, 0.86, 10.39], [6.64, 3.43, 11.24], [8.53, 1.7, 11.9], [8.47, 4.23, 13.09], [8.53, 1.66, 14.27], [6.64, 3.39, 14.93], [10.45, 0.83, 15.77], [8.56, 2.57, 16.67], [6.66, 4.25, 17.48], [10.45, 1.69, 18.34], [8.56, 3.39, 19.23], [8.55, 0.82, 20.0], [6.65, 2.52, 20.9], [8.55, 4.22, 21.77], [8.55, 1.65, 22.57], [6.65, 3.38, 23.46], [4.75, 7.68, 2.7], [6.65, 5.96, 3.59], [8.55, 4.28, 4.39], [4.75, 6.82, 5.26], [6.65, 5.13, 6.14], [6.64, 7.69, 6.95], [8.56, 5.99, 7.84], [6.66, 4.29, 8.68], [6.66, 6.85, 9.49], [8.61, 5.15, 10.46], [4.76, 7.68, 11.24], [6.65, 5.96, 11.9], [6.62, 8.49, 13.09], [6.65, 5.91, 14.27], [4.76, 7.64, 14.93], [8.61, 5.11, 15.71], [6.66, 6.8, 16.68], [4.74, 8.49, 17.48], [8.56, 5.94, 18.32], [6.64, 7.64, 19.22], [6.65, 5.08, 20.02], [4.75, 6.77, 20.9], [6.65, 8.47, 21.77], [6.65, 5.91, 22.57], [4.75, 7.63, 23.46], [0.95, 1.65, 13.1]], "top_of_the_easiest_route_A": [[0.95, 2.61, 1.15], [2.85, 0.88, 1.79], [2.85, 0.83, 24.38], [0.95, 2.54, 25.02], [0.95, 0.02, 26.21], [4.75, 2.61, 1.15], [6.65, 0.88, 1.79], [6.65, 0.83, 24.38], [4.75, 2.54, 25.02], [4.75, 0.02, 26.21], [2.85, 6.86, 1.15], [4.75, 5.13, 1.79], [4.75, 5.08, 24.38], [2.85, 6.79, 25.02], [2.85, 4.27, 26.21], [8.55, 2.61, 1.15], [10.45, 0.88, 1.79], [10.45, 0.83, 24.38], [8.55, 2.54, 25.02], [8.55, 0.02, 26.21], [6.65, 6.86, 1.15], [8.55, 5.13, 1.79], [8.55, 5.08, 24.38], [6.65, 6.79, 25.02], [6.65, 4.27, 26.21], [-0.95, 3.42, 2.7], [0.96, 1.7, 3.58], [2.86, 0.0, 4.38], [-0.93, 2.54, 5.26], [0.98, 0.84, 6.14], [0.96, 3.38, 6.92], [2.89, 1.68, 7.8], [1.02, -0.02, 8.68], [0.98, 2.54, 9.49], [3.0, 0.83, 10.45], [1.04, 1.64, 11.89], [0.97, 4.26, 13.05], [0.9, 1.72, 14.26], [-0.99, 3.46, 14.81], [2.81, 0.88, 15.8], [0.9, 2.62, 16.69], [-0.99, 4.3, 17.47], [2.83, 1.74, 18.35], [0.92, 3.43, 19.23], [0.93, 0.86, 20.02], [-0.97, 2.55, 20.91], [0.94, 4.24, 21.78], [0.94, 1.67, 22.58], [-0.96, 3.39, 23.47], [2.86, 3.42, 2.7], [4.76, 1.69, 3.58], [6.66, 0.0, 4.39], [2.87, 2.54, 5.25], [4.78, 0.83, 6.15], [4.78, 3.4, 6.93], [6.68, 1.68, 7.81], [4.78, -0.04, 8.7], [4.76, 2.56, 9.43], [6.69, 0.78, 10.34], [2.92, 3.36, 11.28], [4.66, 4.38, 13.21], [4.63, 1.75, 14.16], [2.77, 3.45, 14.91], [6.61, 0.91, 15.77], [4.72, 2.6, 16.64], [2.82, 4.29, 17.48], [6.62, 1.74, 18.34], [4.73, 3.42, 19.22], [4.73, 0.86, 20.02], [2.83, 2.55, 20.91], [4.74, 4.24, 21.78], [4.74, 1.67, 22.58], [2.84, 3.39, 23.47], [0.96, 7.67, 2.7], [2.86, 5.94, 3.58], [4.76, 4.25, 4.38], [0.96, 6.79, 5.25], [2.86, 5.08, 6.14], [2.87, 7.64, 6.92], [4.76, 5.93, 7.79], [2.84, 4.22, 8.66], [2.89, 6.81, 9.48], [4.72, 5.07, 10.31], [0.97, 7.62, 11.25], [2.86, 5.92, 11.89], [2.83, 8.45, 13.12], [2.81, 6.0, 14.28], [0.92, 7.69, 14.93], [4.75, 5.16, 15.79], [2.83, 6.87, 16.71], [0.91, 8.54, 17.5], [4.73, 5.99, 18.35], [2.83, 7.68, 19.24], [2.83, 5.11, 20.02], [0.94, 6.8, 20.91], [2.84, 8.49, 21.78], [2.84, 5.92, 22.58], [0.94, 7.64, 23.47], [6.66, 3.42, 2.7], [8.56, 1.69, 3.59], [10.46, 0.0, 4.38], [6.67, 2.55, 5.26], [8.57, 0.84, 6.12], [8.58, 3.4, 6.94], [10.47, 1.68, 7.81], [8.59, -0.04, 8.7], [8.57, 2.52, 9.47], [10.45, 0.78, 10.4], [5.32, 2.24, 11.88], [8.52, 1.69, 11.86], [8.63, 4.3, 13.09], [8.52, 1.78, 14.24], [6.62, 3.46, 14.85], [10.41, 0.9, 15.8], [8.51, 2.62, 16.69], [6.62, 4.29, 17.47], [10.42, 1.74, 18.36], [8.53, 3.43, 19.24], [8.53, 0.86, 20.02], [6.63, 2.55, 20.9], [8.54, 4.24, 21.78], [8.54, 1.67, 22.57], [6.65, 3.39, 23.47], [4.76, 7.67, 2.7], [6.66, 5.94, 3.59], [8.56, 4.26, 4.38], [4.76, 6.79, 5.26], [6.67, 5.1, 6.14], [6.68, 7.64, 6.95], [8.58, 5.94, 7.81], [6.69, 4.22, 8.69], [6.71, 6.76, 9.54], [8.63, 5.05, 10.33], [4.83, 7.61, 11.32], [6.65, 5.44, 11.79], [6.6, 8.63, 13.07], [6.62, 6.05, 14.14], [4.73, 7.72, 14.88], [8.49, 5.16, 15.79], [6.63, 6.87, 16.66], [4.73, 8.54, 17.47], [8.52, 5.99, 18.35], [6.63, 7.68, 19.24], [6.63, 5.11, 20.02], [4.74, 6.8, 20.91], [6.64, 8.49, 21.78], [6.64, 5.92, 22.58], [4.74, 7.64, 23.47], [-1.05, 3.3, 11.57]]}, "run_times": ["search for forms and paths on the learned potential PET-MAD, 28 runs (107 to 151 atoms): 2 to 3,971 s each on 8 vCPUs (AMD EPYC, AMD EPYC 9755, Intel Xeon).", "search for forms and paths on the learned potential PET-MAD, 3 runs (149 to 151 atoms): 37 to 8,229 s each on 16 vCPUs (AMD EPYC, AMD EPYC 9755).", "force constants on the learned potential PET-MAD, from which DFT's optimiser starts, 26 runs (149 to 151 atoms): 50 to 228 s each on 8 vCPUs (AMD EPYC, AMD EPYC 9755, Intel Xeon).", "r²SCAN relaxations of forms, paths and saddles in the DFT code, 31 runs (149 to 151 atoms): 14 to 159 s each on one H100.", "r²SCAN single point, with a search for lower electronic states, in the DFT code, 37 runs (107 to 151 atoms): 33 to 85 s each on one H100.", "PBEsol stresses of the perfect crystal, for its lattice, in the DFT code (1 atoms): 6 s on 16 vCPUs (AMD EPYC).", "PBEsol single point, with a search for lower electronic states, in the DFT code, 11 runs (149 to 151 atoms): 26 to 39 s each on one H100.", "RPBE stresses of the perfect crystal, for its lattice, in the DFT code (1 atoms): 5 s on 16 vCPUs (AMD EPYC).", "RPBE single point, with a search for lower electronic states, in the DFT code, 11 runs (149 to 151 atoms): 27 to 33 s each on one H100.", "r²SCAN single point, with a search for lower electronic states, in the DFT code, 2 runs (108 to 150 atoms): 39 to 61 s each on one H200.", "PBEsol single point, with a search for lower electronic states, in the DFT code (150 atoms): 33 s on one H200.", "RPBE single point, with a search for lower electronic states, in the DFT code (150 atoms): 27 s on one H200.", "r²SCAN relaxations of forms, paths and saddles in the DFT code, 7 runs (107 to 108 atoms): 217 to 534 s each on 8 vCPUs (AMD EPYC, AMD EPYC 9755).", "PBEsol single point, with a search for lower electronic states, in the DFT code, 4 runs (107 to 108 atoms): 139 to 345 s each on 8 vCPUs (AMD EPYC, AMD EPYC 9755).", "RPBE single point, with a search for lower electronic states, in the DFT code, 4 runs (107 to 108 atoms): 259 to 439 s each on 8 vCPUs (AMD EPYC, AMD EPYC 9755)."]}